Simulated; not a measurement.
{"series": "Adsorption of single atoms on bare bixbyite Y₂O₃(111)", "what_changes": "the element", "about": "These values are gathered from the members' own records, and the series may have further members that aren't given here. A pair of members is compared in the methods that have both. The methods disagree on it if two put it in opposite orders, each by more than any stated margin, and it's otherwise too close to tell if one is within that margin. Signs are counted likewise. A percentage is null where the mean size is within the margin. Agreement between methods doesn't show that they're right.", "quantities": [{"quantity": "adsorption energy, in eV", "methods_and_checks": ["Plane-wave PAW DFT, with one adsorbate in a periodic slab's cell. A learned potential proposed the poses, r²SCAN+rVV10 relaxed the best, and the other functionals took its lowest structure, which they relaxed again on metals and left as it was elsewhere, so another form may be lower in them. Each value is for the lowest structure found in which the adsorbate stays whole, counted from the clean slab and the free adsorbate, and is negative for binding. A member that reacted in every start, or in effect in its lowest structure, is missing. Reactions weren't searched for and no barrier was calculated, so a member with no remark on a lower product may be only metastable too. Members can also differ in their cell, as each one's coverage shows, and unlike surfaces in their slab's thickness and in how fully they're ended."], "members": [{"member": "H", "note": "0.5 per nm²; H bonded to the surface's O at 0.96 Å; its class is unchecked against measurements; its own record has a doubt", "r²SCAN+rVV10": -2.05, "rev-vdW-DF2": -2.05, "RPBE-D3": -1.81, "HSE06-D3": -2.01, "ωB97M-V": -1.82}, {"member": "N", "note": "0.5 per nm²; N bonded to the surface's Y at 2.35 Å; its class is unchecked against measurements", "r²SCAN+rVV10": -1.94, "rev-vdW-DF2": -2.21, "RPBE-D3": -1.99, "HSE06-D3": -2.0, "ωB97M-V": -1.83}, {"member": "O", "note": "0.5 per nm²; O bonded to the surface's Y at 2.33 Å; its class is unchecked against measurements", "r²SCAN+rVV10": -2.98, "rev-vdW-DF2": -3.25, "RPBE-D3": -2.77, "HSE06-D3": -2.8, "ωB97M-V": -2.83}, {"member": "Cl", "note": "0.5 per nm²; Cl bonded to the surface's Y at 2.84 Å; its class is unchecked against measurements; its own record has a doubt", "r²SCAN+rVV10": -2.84, "rev-vdW-DF2": -2.68, "RPBE-D3": -2.48, "HSE06-D3": -2.67}], "agreement": {"margin": 0.05, "all methods": {"on_each_member's_sign": {"agree": 4, "disagree": 0}, "on_each_pair's_order": {"agree": 5, "disagree": 1}}, "rev-vdW-DF2 against r²SCAN+rVV10": {"on_each_member's_sign": {"agree": 4, "disagree": 0}, "on_each_pair's_order": {"agree": 5, "disagree": 1}, "mean_difference": -0.095, "mean_absolute_difference_as_percent_of_the_mean_size": 7.1, "mean_absolute_difference_in_changes_between_members_as_percent_of_their_mean_size": 39.9}, "RPBE-D3 against r²SCAN+rVV10": {"on_each_member's_sign": {"agree": 4, "disagree": 0}, "on_each_pair's_order": {"agree": 5, "disagree": 1}, "mean_difference": 0.19, "mean_absolute_difference_as_percent_of_the_mean_size": 8.8, "mean_absolute_difference_in_changes_between_members_as_percent_of_their_mean_size": 32.2}, "HSE06-D3 against r²SCAN+rVV10": {"on_each_member's_sign": {"agree": 4, "disagree": 0}, "on_each_pair's_order": {"agree": 5, "disagree": 0, "too_close_to_tell": 1}, "mean_difference": 0.0825, "mean_absolute_difference_as_percent_of_the_mean_size": 4.6, "mean_absolute_difference_in_changes_between_members_as_percent_of_their_mean_size": 21.7}, "ωB97M-V against r²SCAN+rVV10": {"on_each_member's_sign": {"agree": 3, "disagree": 0}, "on_each_pair's_order": {"agree": 2, "disagree": 0, "too_close_to_tell": 1}, "mean_difference": 0.163, "mean_absolute_difference_as_percent_of_the_mean_size": 7.0, "mean_absolute_difference_in_changes_between_members_as_percent_of_their_mean_size": 11.5}}}]}